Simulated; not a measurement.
{"formula": "TiPt3Zn2", "space_group": "P-3m1", "property": "plasma frequency and Fermi velocity", "method": {"name": "r²SCAN", "program": "The DFT code and BoltzTraP2 26.3.1", "known_error": "In our tests on 28 metals, its plasma frequencies missed the measured ones by 13% in the median and were mostly too high, most of all in the magnets Fe and FeSn, at 1.7 and 2.6 times the measured."}, "notes": ["BoltzTraP2 interpolated the bands from 2234 irreducible k-points. The sums over the Fermi surface are at 300 K, without spin–orbit coupling. The plasma frequency is Drude's, unscreened. All electrons are taken to have one mean free path λ, which isn't calculated. Correlations that make electrons heavier are left out."], "structure": {"cell": {"a": 4.372, "c": 10.657}, "sites": [["Ti", "2d", "1/3", "2/3", 0.1694], ["Pt", "2c", 0, 0, 0.2513], ["Pt", "2d", "1/3", "2/3", 0.4152], ["Pt", "2d", "1/3", "2/3", 0.9145], ["Zn", "1a", 0, 0, 0], ["Zn", "1b", 0, 0, 0.5], ["Zn", "2d", "1/3", "2/3", 0.6649]], "relaxed_in": "r²SCAN", "starting_structure": "a guess, made by putting other elements into a known structure and scaling its cell"}, "values": {"plasma_frequency_eV": 4.01, "rms_fermi_velocity_1e5_m_per_s": 4.11, "resistivity_times_mean_free_path_1e-16_ohm_m2": 13.5, "lowest_plasma_frequency_eV": 3.66, "highest_plasma_frequency_eV": 4.17, "resistivity_times_mean_free_path_along_best_axis_1e-16_ohm_m2": 12.5, "resistivity_times_mean_free_path_along_worst_axis_1e-16_ohm_m2": 15.8}, "ground_state": {"method": "r²SCAN", "program": "dft", "energy_above_hull_meV_per_atom": 84, "magnetic_order": "none"}, "notes_on_the_results": {"notes": ["The plasma frequency is 4.17 eV in the ab plane and 3.66 along c, with a root mean square of 4.01. On their own k-mesh, these sums have 0.54 states per eV and atom at the Fermi level.", "The resistivity times λ is 12.5 × 10⁻¹⁶ Ω m² in the ab plane and 15.8 along c, with a harmonic mean of 13.5."]}, "run_times": {"this_property": ["r²SCAN single point with band energies (12 atoms, 243 k-points, bands at 60 k-points): 23 s on 4 vCPUs (Intel Xeon).", "r²SCAN single point with band energies, 10 runs (12 atoms, 243 k-points): from 7 s (bands at 303 k-points) to 53 s (bands at 745 k-points) on 16 vCPUs, summing to 3.7 min.", "BoltzTraP2, band interpolation and Boltzmann transport, 5 runs (12 atoms, 7 bands): from 4 s (60 irreducible k-points) to 32 s (2,234 irreducible k-points) on 4 vCPUs (AMD EPYC), summing to 51 s.", "Together these used 64 vCPU-minutes."]}}